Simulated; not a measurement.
{"series": "Adsorption of HfCp(NMe2)3 on rutile SnO₂(110)", "what_changes": "how the surface is ended", "about": "These values are gathered from the members' own records, and the series may have further members that aren't given here. A pair of members is compared in the methods that have both. The methods disagree on it if two put it in opposite orders, each by more than any stated margin, and it's otherwise too close to tell if one is within that margin. Signs are counted likewise. A percentage is null where the mean size is within the margin. Agreement between methods doesn't show that they're right.", "quantities": [{"quantity": "adsorption energy, in eV", "methods_and_checks": ["Plane-wave PAW DFT, with one adsorbate in a periodic slab's cell. A learned potential proposed the poses, r²SCAN+rVV10 relaxed the best, and the other functionals took its lowest structure, which they relaxed again on metals and left as it was elsewhere, so another form may be lower in them. Each value is for the lowest structure found in which the adsorbate stays whole, counted from the clean slab and the free adsorbate, and is negative for binding. A member that reacted in every start, or in effect in its lowest structure, is missing. Reactions weren't searched for and no barrier was calculated, so a member with no remark on a lower product may be only metastable too. Members can also differ in their cell, as each one's coverage shows, and unlike surfaces in their slab's thickness and in how fully they're ended."], "members": [{"member": "bare rutile SnO₂(110)", "note": "0.8 per nm²; Hf bonded to the surface's O at 2.02 Å, with 4 Hf–C bonds much stretched; on a denser k-mesh than usual; this state may have a partly filled band, so its energy may depend more than usual on the coverage; the search also met a lower product of a reaction, at -3.19 eV in r²SCAN+rVV10; its class is unchecked against measurements; its own record has a doubt", "r²SCAN+rVV10": -2.72, "rev-vdW-DF2": -2.87, "RPBE-D3": -2.5}, {"member": "fluorinated rutile SnO₂(110), with 4.7 terminal F and 4.7 bridging F per nm²", "note": "0.8 per nm²; no bond to the surface; on a denser k-mesh than usual; this state may have a partly filled band, so its energy may depend more than usual on the coverage; the search also met a lower product of a reaction, at -3.05 eV in r²SCAN+rVV10; that product may have a partly filled band, so its energy may depend more than usual on the coverage; its class is unchecked against measurements; its own record has a doubt", "r²SCAN+rVV10": -1.9, "rev-vdW-DF2": -2.06, "RPBE-D3": -2.02}, {"member": "hydroxylated rutile SnO₂(110), with 4.7 terminal OH and 4.7 bridging OH per nm²", "note": "0.8 per nm²; hydrogen-bonded; the search also met a lower product of a reaction, at -1.73 eV in r²SCAN+rVV10; its class is unchecked against measurements; its own record has a doubt", "r²SCAN+rVV10": -0.95, "rev-vdW-DF2": -0.83, "RPBE-D3": -0.9, "HSE06-D3": -1.01}], "agreement": {"margin": 0.05, "all methods": {"on_each_member's_sign": {"agree": 3, "disagree": 0}, "on_each_pair's_order": {"agree": 3, "disagree": 0}}, "rev-vdW-DF2 against r²SCAN+rVV10": {"on_each_member's_sign": {"agree": 3, "disagree": 0}, "on_each_pair's_order": {"agree": 3, "disagree": 0}, "mean_difference": -0.0633, "mean_absolute_difference_as_percent_of_the_mean_size": 7.7, "mean_absolute_difference_in_changes_between_members_as_percent_of_their_mean_size": 15.8}, "RPBE-D3 against r²SCAN+rVV10": {"on_each_member's_sign": {"agree": 3, "disagree": 0}, "on_each_pair's_order": {"agree": 3, "disagree": 0}, "mean_difference": 0.05, "mean_absolute_difference_as_percent_of_the_mean_size": 7.0, "mean_absolute_difference_in_changes_between_members_as_percent_of_their_mean_size": 19.2}}}]}